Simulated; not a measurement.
{"formula": "LaY15O24", "space_group": "C2", "property": "Raman spectrum", "method": {"name": "harmonic modes at Γ, from force constants, Born charges and Raman tensors by perturbation theory in r²SCAN, with Placzek's formula for a powder's areas at 532 nm and 300 K, off resonance", "program": "The DFT code, with our own scripts for the modes, their symmetries and their areas", "known_error": "In our tests on 40 insulators, half of 110 measured Raman lines were met within 1.4%, and nine in ten within 7%; the line of largest area was the one that is measured strongest in 8 of 10 crystals (whose spectra we took from memory), and no efficiency was set against a measured one."}, "notes": ["Strongest means of largest area. Widths aren't calculated, and a narrow line may stand taller.", "Only a few kinds of bond are examined in naming a mode's motion, so it may also stretch others.", "Stability away from Γ wasn't calculated.", "The remaining notes are on the crystal's structure and ground state.", "The gap in r²SCAN is typically 20 to 30% too narrow, by our tests."], "caution": "Some of these results are doubtful; see the notes after them.", "values": {"lines_allowed_by_symmetry": 117, "strongest_line_cm-1": 367, "strongest_line_percent_of_area": 21, "strongest_line_efficiency_1e-9_per_cm_per_sr": 46, "total_efficiency_1e-9_per_cm_per_sr": 220, "lines": [{"frequency_cm-1": 102, "symmetry": "B", "area_percent_of_strongest": 1, "kinetic_energy_and_motion": "La 51%, Y 40%"}, {"frequency_cm-1": 107, "symmetry": "A", "area_percent_of_strongest": "<1", "kinetic_energy_and_motion": "Y 69%, La 24%"}, {"frequency_cm-1": 117, "symmetry": "B", "area_percent_of_strongest": "<1", "kinetic_energy_and_motion": "Y 83%"}, {"frequency_cm-1": 118, "symmetry": "A", "area_percent_of_strongest": 1, "kinetic_energy_and_motion": "Y 76%, La 16%"}, {"frequency_cm-1": 118, "symmetry": "B", "area_percent_of_strongest": 1, "kinetic_energy_and_motion": "Y 65%, La 27%"}, {"frequency_cm-1": 120, "symmetry": "A", "area_percent_of_strongest": "<1", "kinetic_energy_and_motion": "Y 85%"}, {"frequency_cm-1": 127, "symmetry": "B", "area_percent_of_strongest": 2, "kinetic_energy_and_motion": "Y 86%"}, {"frequency_cm-1": 128, "symmetry": "A", "area_percent_of_strongest": "<1", "kinetic_energy_and_motion": "Y 92%"}, {"frequency_cm-1": 130, "symmetry": "A", "area_percent_of_strongest": 2, "kinetic_energy_and_motion": "Y 90%"}, {"frequency_cm-1": 132, "symmetry": "B", "area_percent_of_strongest": 1, "kinetic_energy_and_motion": "Y 88%"}, {"frequency_cm-1": 134, "symmetry": "A", "area_percent_of_strongest": "<1", "kinetic_energy_and_motion": "Y 89%"}, {"frequency_cm-1": 134, "symmetry": "B", "area_percent_of_strongest": "<1", "kinetic_energy_and_motion": "Y 92%"}, {"frequency_cm-1": 151, "symmetry": "B", "area_percent_of_strongest": "<1", "kinetic_energy_and_motion": "Y 85%"}, {"frequency_cm-1": 152, "symmetry": "B", "area_percent_of_strongest": "<1", "kinetic_energy_and_motion": "Y 92%"}, {"frequency_cm-1": 153, "symmetry": "A", "area_percent_of_strongest": "<1", "kinetic_energy_and_motion": "Y 94%"}, {"frequency_cm-1": 153, "symmetry": "A", "area_percent_of_strongest": 17, "kinetic_energy_and_motion": "Y 81%"}, {"frequency_cm-1": 161, "symmetry": "B", "area_percent_of_strongest": "<1", "kinetic_energy_and_motion": "Y 84%"}, {"frequency_cm-1": 165, "symmetry": "B", "area_percent_of_strongest": "<1", "kinetic_energy_and_motion": "Y 78%, La 17%"}, {"frequency_cm-1": 166, "symmetry": "A", "area_percent_of_strongest": "<1", "kinetic_energy_and_motion": "Y 88%"}, {"frequency_cm-1": 168, "symmetry": "B", "area_percent_of_strongest": "<1", "kinetic_energy_and_motion": "Y 92%"}, {"frequency_cm-1": 171, "symmetry": "A", "area_percent_of_strongest": 2, "kinetic_energy_and_motion": "Y 91%"}, {"frequency_cm-1": 177, "symmetry": "B", "area_percent_of_strongest": "<1", "kinetic_energy_and_motion": "Y 94%"}, {"frequency_cm-1": 177, "symmetry": "A", "area_percent_of_strongest": "<1", "kinetic_energy_and_motion": "Y 93%"}, {"frequency_cm-1": 178, "symmetry": "B", "area_percent_of_strongest": "<1", "kinetic_energy_and_motion": "Y 95%"}, {"frequency_cm-1": 180, "symmetry": "B", "area_percent_of_strongest": "<1", "kinetic_energy_and_motion": "Y 92%"}, {"frequency_cm-1": 188, "symmetry": "A", "area_percent_of_strongest": 1, "kinetic_energy_and_motion": "Y 88%"}, {"frequency_cm-1": 189, "symmetry": "B", "area_percent_of_strongest": "<1", "kinetic_energy_and_motion": "Y 90%"}, {"frequency_cm-1": 191, "symmetry": "A", "area_percent_of_strongest": "<1", "kinetic_energy_and_motion": "Y 90%"}, {"frequency_cm-1": 192, "symmetry": "A", "area_percent_of_strongest": 1, "kinetic_energy_and_motion": "Y 89%"}, {"frequency_cm-1": 194, "symmetry": "B", "area_percent_of_strongest": "<1", "kinetic_energy_and_motion": "Y 91%"}, {"frequency_cm-1": 220, "symmetry": "A", "area_percent_of_strongest": "<1", "kinetic_energy_and_motion": "Y 80%"}, {"frequency_cm-1": 223, "symmetry": "B", "area_percent_of_strongest": "<1", "kinetic_energy_and_motion": "Y 74%, La 15%"}, {"frequency_cm-1": 226, "symmetry": "B", "area_percent_of_strongest": "<1", "kinetic_energy_and_motion": "Y 83%"}, {"frequency_cm-1": 229, "symmetry": "A", "area_percent_of_strongest": "<1", "kinetic_energy_and_motion": "Y 86%"}, {"frequency_cm-1": 230, "symmetry": "B", "area_percent_of_strongest": "<1", "kinetic_energy_and_motion": "Y 81%"}, {"frequency_cm-1": 232, "symmetry": "B", "area_percent_of_strongest": "<1", "kinetic_energy_and_motion": "Y 81%, O 18%"}, {"frequency_cm-1": 232, "symmetry": "A", "area_percent_of_strongest": "<1", "kinetic_energy_and_motion": "Y 87%"}, {"frequency_cm-1": 236, "symmetry": "A", "area_percent_of_strongest": "<1", "kinetic_energy_and_motion": "Y 88%"}, {"frequency_cm-1": 236, "symmetry": "B", "area_percent_of_strongest": "<1", "kinetic_energy_and_motion": "Y 83%, O 15%"}, {"frequency_cm-1": 238, "symmetry": "A", "area_percent_of_strongest": "<1", "kinetic_energy_and_motion": "Y 86%"}, {"frequency_cm-1": 239, "symmetry": "B", "area_percent_of_strongest": "<1", "kinetic_energy_and_motion": "Y 87%"}, {"frequency_cm-1": 241, "symmetry": "A", "area_percent_of_strongest": "<1", "kinetic_energy_and_motion": "Y 88%"}, {"frequency_cm-1": 283, "symmetry": "A", "area_percent_of_strongest": "<1", "kinetic_energy_and_motion": "O 81%, Y 19%; stretches Y–O"}, {"frequency_cm-1": 284, "symmetry": "B", "area_percent_of_strongest": "<1", "kinetic_energy_and_motion": "O 83%, Y 17%; stretches Y–O"}, {"frequency_cm-1": 288, "symmetry": "B", "area_percent_of_strongest": "<1", "kinetic_energy_and_motion": "O 72%, Y 26%; stretches Y–O"}, {"frequency_cm-1": 290, "symmetry": "A", "area_percent_of_strongest": "<1", "kinetic_energy_and_motion": "Y 83%"}, {"frequency_cm-1": 290, "symmetry": "B", "area_percent_of_strongest": "<1", "kinetic_energy_and_motion": "Y 88%"}, {"frequency_cm-1": 294, "symmetry": "B", "area_percent_of_strongest": "<1", "kinetic_energy_and_motion": "Y 77%, O 21%"}, {"frequency_cm-1": 301, "symmetry": "A", "area_percent_of_strongest": "<1", "kinetic_energy_and_motion": "O 88%; stretches Y–O"}, {"frequency_cm-1": 304, "symmetry": "B", "area_percent_of_strongest": "<1", "kinetic_energy_and_motion": "O 89%; stretches Y–O"}, {"frequency_cm-1": 307, "symmetry": "B", "area_percent_of_strongest": 2, "kinetic_energy_and_motion": "O 86%; stretches Y–O"}, {"frequency_cm-1": 307, "symmetry": "B", "area_percent_of_strongest": 1, "kinetic_energy_and_motion": "O 82%, Y 18%; stretches Y–O"}, {"frequency_cm-1": 311, "symmetry": "A", "area_percent_of_strongest": 2, "kinetic_energy_and_motion": "O 88%"}, {"frequency_cm-1": 311, "symmetry": "B", "area_percent_of_strongest": 2, "kinetic_energy_and_motion": "O 87%; stretches Y–O"}, {"frequency_cm-1": 313, "symmetry": "A", "area_percent_of_strongest": 1, "kinetic_energy_and_motion": "O 95%"}, {"frequency_cm-1": 314, "symmetry": "A", "area_percent_of_strongest": 2, "kinetic_energy_and_motion": "O 86%; stretches Y–O"}, {"frequency_cm-1": 314, "symmetry": "B", "area_percent_of_strongest": 2, "kinetic_energy_and_motion": "O 92%"}, {"frequency_cm-1": 318, "symmetry": "B", "area_percent_of_strongest": 2, "kinetic_energy_and_motion": "O 93%; stretches Y–O"}, {"frequency_cm-1": 318, "symmetry": "A", "area_percent_of_strongest": 4, "kinetic_energy_and_motion": "O 92%; stretches Y–O"}, {"frequency_cm-1": 320, "symmetry": "A", "area_percent_of_strongest": 2, "kinetic_energy_and_motion": "O 89%; stretches Y–O"}, {"frequency_cm-1": 322, "symmetry": "B", "area_percent_of_strongest": 1, "kinetic_energy_and_motion": "O 90%; stretches Y–O"}, {"frequency_cm-1": 323, "symmetry": "A", "area_percent_of_strongest": 4, "kinetic_energy_and_motion": "O 97%; stretches Y–O"}, {"frequency_cm-1": 323, "symmetry": "B", "area_percent_of_strongest": 2, "kinetic_energy_and_motion": "O 91%; stretches Y–O"}, {"frequency_cm-1": 337, "symmetry": "B", "area_percent_of_strongest": 1, "kinetic_energy_and_motion": "O 95%; stretches Y–O"}, {"frequency_cm-1": 337, "symmetry": "A", "area_percent_of_strongest": 2, "kinetic_energy_and_motion": "O 95%; stretches Y–O"}, {"frequency_cm-1": 339, "symmetry": "B", "area_percent_of_strongest": 7, "kinetic_energy_and_motion": "O 94%"}, {"frequency_cm-1": 341, "symmetry": "B", "area_percent_of_strongest": 1, "kinetic_energy_and_motion": "O 95%; stretches Y–O"}, {"frequency_cm-1": 342, "symmetry": "A", "area_percent_of_strongest": 2, "kinetic_energy_and_motion": "O 96%; stretches Y–O"}, {"frequency_cm-1": 345, "symmetry": "B", "area_percent_of_strongest": "<1", "kinetic_energy_and_motion": "O 96%; stretches Y–O"}, {"frequency_cm-1": 346, "symmetry": "A", "area_percent_of_strongest": "<1", "kinetic_energy_and_motion": "O 95%; stretches Y–O"}, {"frequency_cm-1": 348, "symmetry": "B", "area_percent_of_strongest": 3, "kinetic_energy_and_motion": "O 88%; stretches Y–O"}, {"frequency_cm-1": 349, "symmetry": "A", "area_percent_of_strongest": "<1", "kinetic_energy_and_motion": "O 95%; stretches Y–O"}, {"frequency_cm-1": 352, "symmetry": "A", "area_percent_of_strongest": 1, "kinetic_energy_and_motion": "O 91%; stretches Y–O"}, {"frequency_cm-1": 355, "symmetry": "A", "area_percent_of_strongest": 2, "kinetic_energy_and_motion": "O 90%; stretches Y–O"}, {"frequency_cm-1": 356, "symmetry": "B", "area_percent_of_strongest": 4, "kinetic_energy_and_motion": "O 88%; stretches Y–O"}, {"frequency_cm-1": 366, "symmetry": "A", "area_percent_of_strongest": 83, "kinetic_energy_and_motion": "O 91%; stretches Y–O"}, {"frequency_cm-1": 367, "symmetry": "B", "area_percent_of_strongest": 100, "kinetic_energy_and_motion": "O 91%; stretches Y–O"}, {"frequency_cm-1": 370, "symmetry": "A", "area_percent_of_strongest": 23, "kinetic_energy_and_motion": "O 93%; stretches Y–O"}, {"frequency_cm-1": 373, "symmetry": "A", "area_percent_of_strongest": 10, "kinetic_energy_and_motion": "O 93%; stretches Y–O"}, {"frequency_cm-1": 375, "symmetry": "B", "area_percent_of_strongest": 86, "kinetic_energy_and_motion": "O 92%; stretches Y–O"}, {"frequency_cm-1": 379, "symmetry": "A", "area_percent_of_strongest": "<1", "kinetic_energy_and_motion": "O 92%; stretches Y–O"}, {"frequency_cm-1": 385, "symmetry": "B", "area_percent_of_strongest": 10, "kinetic_energy_and_motion": "O 95%; stretches Y–O"}, {"frequency_cm-1": 387, "symmetry": "A", "area_percent_of_strongest": 10, "kinetic_energy_and_motion": "O 93%; stretches Y–O"}, {"frequency_cm-1": 390, "symmetry": "B", "area_percent_of_strongest": 3, "kinetic_energy_and_motion": "O 95%; stretches Y–O"}, {"frequency_cm-1": 392, "symmetry": "A", "area_percent_of_strongest": 2, "kinetic_energy_and_motion": "O 92%; stretches Y–O"}, {"frequency_cm-1": 400, "symmetry": "B", "area_percent_of_strongest": "<1", "kinetic_energy_and_motion": "O 97%; stretches Y–O"}, {"frequency_cm-1": 403, "symmetry": "A", "area_percent_of_strongest": "<1", "kinetic_energy_and_motion": "O 97%; stretches Y–O"}, {"frequency_cm-1": 407, "symmetry": "B", "area_percent_of_strongest": "<1", "kinetic_energy_and_motion": "O 98%; stretches Y–O"}, {"frequency_cm-1": 414, "symmetry": "A", "area_percent_of_strongest": 5, "kinetic_energy_and_motion": "O 97%; stretches Y–O"}, {"frequency_cm-1": 425, "symmetry": "B", "area_percent_of_strongest": 1, "kinetic_energy_and_motion": "O 95%; stretches Y–O"}, {"frequency_cm-1": 427, "symmetry": "A", "area_percent_of_strongest": "<1", "kinetic_energy_and_motion": "O 96%; stretches Y–O"}, {"frequency_cm-1": 428, "symmetry": "B", "area_percent_of_strongest": 3, "kinetic_energy_and_motion": "O 96%; stretches Y–O"}, {"frequency_cm-1": 429, "symmetry": "A", "area_percent_of_strongest": "<1", "kinetic_energy_and_motion": "O 95%; stretches Y–O"}, {"frequency_cm-1": 441, "symmetry": "A", "area_percent_of_strongest": "<1", "kinetic_energy_and_motion": "O 98%; stretches Y–O"}, {"frequency_cm-1": 442, "symmetry": "B", "area_percent_of_strongest": 1, "kinetic_energy_and_motion": "O 98%; stretches Y–O"}, {"frequency_cm-1": 448, "symmetry": "B", "area_percent_of_strongest": 2, "kinetic_energy_and_motion": "O 98%; stretches Y–O"}, {"frequency_cm-1": 452, "symmetry": "B", "area_percent_of_strongest": 8, "kinetic_energy_and_motion": "O 99%; stretches Y–O"}, {"frequency_cm-1": 454, "symmetry": "A", "area_percent_of_strongest": 6, "kinetic_energy_and_motion": "O 99%; stretches Y–O"}, {"frequency_cm-1": 459, "symmetry": "B", "area_percent_of_strongest": 8, "kinetic_energy_and_motion": "O 98%; stretches Y–O"}, {"frequency_cm-1": 468, "symmetry": "B", "area_percent_of_strongest": 1, "kinetic_energy_and_motion": "O 99%; stretches Y–O"}, {"frequency_cm-1": 474, "symmetry": "A", "area_percent_of_strongest": "<1", "kinetic_energy_and_motion": "O 99%; stretches Y–O"}, {"frequency_cm-1": 475, "symmetry": "B", "area_percent_of_strongest": "<1", "kinetic_energy_and_motion": "O 99%; stretches Y–O"}, {"frequency_cm-1": 508, "symmetry": "A", "area_percent_of_strongest": "<1", "kinetic_energy_and_motion": "O 95%; stretches Y–O"}, {"frequency_cm-1": 522, "symmetry": "B", "area_percent_of_strongest": "<1", "kinetic_energy_and_motion": "O 95%; stretches Y–O"}, {"frequency_cm-1": 523, "symmetry": "A", "area_percent_of_strongest": "<1", "kinetic_energy_and_motion": "O 94%; stretches Y–O"}, {"frequency_cm-1": 529, "symmetry": "B", "area_percent_of_strongest": "<1", "kinetic_energy_and_motion": "O 95%; stretches Y–O"}, {"frequency_cm-1": 550, "symmetry": "B", "area_percent_of_strongest": "<1", "kinetic_energy_and_motion": "O 94%; stretches Y–O"}, {"frequency_cm-1": 552, "symmetry": "B", "area_percent_of_strongest": "<1", "kinetic_energy_and_motion": "O 94%; stretches Y–O"}, {"frequency_cm-1": 552, "symmetry": "A", "area_percent_of_strongest": "<1", "kinetic_energy_and_motion": "O 94%; stretches Y–O"}, {"frequency_cm-1": 557, "symmetry": "A", "area_percent_of_strongest": "<1", "kinetic_energy_and_motion": "O 100%; stretches Y–O"}, {"frequency_cm-1": 562, "symmetry": "A", "area_percent_of_strongest": 1, "kinetic_energy_and_motion": "O 99%; stretches Y–O"}, {"frequency_cm-1": 566, "symmetry": "A", "area_percent_of_strongest": 1, "kinetic_energy_and_motion": "O 100%; stretches Y–O"}, {"frequency_cm-1": 578, "symmetry": "A", "area_percent_of_strongest": "<1", "kinetic_energy_and_motion": "O 95%; stretches Y–O"}, {"frequency_cm-1": 582, "symmetry": "A", "area_percent_of_strongest": "<1", "kinetic_energy_and_motion": "O 95%; stretches Y–O"}, {"frequency_cm-1": 584, "symmetry": "B", "area_percent_of_strongest": 6, "kinetic_energy_and_motion": "O 95%; stretches Y–O"}, {"frequency_cm-1": 588, "symmetry": "B", "area_percent_of_strongest": 7, "kinetic_energy_and_motion": "O 96%; stretches Y–O"}, {"frequency_cm-1": 588, "symmetry": "A", "area_percent_of_strongest": 8, "kinetic_energy_and_motion": "O 96%; stretches Y–O"}], "optical_modes_by_where_symmetry_allows_them": {"Raman and infrared": "57A + 60B"}, "mean_electronic_permittivity": 3.77}, "structure": {"cell": {"a": 15.03, "b": 10.663, "c": 10.654, "beta": 134.82}, "sites": [["La", "2a", 0, 0.0006, 0], ["Y", "2a", 0, 0.5058, 0], ["Y", "2b", 0, 0.4396, 0.5], ["Y", "2b", 0, 0.9404, 0.5], ["Y", "4c", 0.0324, 0.7202, 0.2847], ["Y", "4c", 0.0342, 0.2244, 0.7833], ["Y", "4c", 0.2473, 0.2197, 0.745], ["Y", "4c", 0.2476, 0.4712, 0.5282], ["Y", "4c", 0.2491, 0.4733, 0.033], ["Y", "4c", 0.2486, 0.7244, 0.7482], ["O", "4c", 0.1087, 0.0923, 0.7068], ["O", "4c", 0.1094, 0.3534, 0.0115], ["O", "4c", 0.1092, 0.5925, 0.5117], ["O", "4c", 0.1159, 0.8459, 0.2209], ["O", "4c", 0.117, 0.3217, 0.4773], ["O", "4c", 0.1201, 0.6255, 0.981], ["O", "4c", 0.1195, 0.8224, 0.7605], ["O", "4c", 0.1243, 0.1264, 0.2712], ["O", "4c", 0.1506, 0.5792, 0.2806], ["O", "4c", 0.151, 0.8633, 0.5222], ["O", "4c", 0.1537, 0.3634, 0.7831], ["O", "4c", 0.158, 0.0887, 0.0239]], "relaxed_in": "r²SCAN", "starting_structure": "a guess, made by putting other elements into another crystal's structure, and relaxing or resizing it with learned potentials"}, "ground_state": {"method": "r²SCAN", "program": "dft", "energy_above_hull_meV_per_atom": 7, "magnetic_order": "none"}, "notes_on_the_results": {"notes": ["The line at 375 cm⁻¹ is 86% as strong as the strongest, so a small error could make them change places.", "A spectrum might not resolve the strongest and the line at 365.8 cm⁻¹. As one line, they would have an efficiency of 83.8 × 10⁻⁹ per cm and steradian, but only vibrations that symmetry makes equal count as one line here.", "In the vibration at 367 cm⁻¹, with the largest move of an atom taken as 0.1 Å, the first-order changes of length include −0.11 to +0.11 Å for Y–O (2.23 to 2.36 Å long, and changing most at 2.27) and −0.04 to +0.04 Å for La–O (2.35 to 2.46 Å long, and changing most at 2.46).", "For the three strongest lines, the sites with at least 15% of the kinetic energy are: O9 (17%) in the B line at 367 cm⁻¹; O10 (25%) in the B line at 375 cm⁻¹; O3 (18%) in the A line at 366 cm⁻¹. An element's sites are numbered in the structure's order.", "Polar modes are given at their transverse frequencies, with only the Raman area that is scattered within about 15 cm⁻¹ of those. Their longitudinal and oblique waves scatter at other frequencies, up to 616 cm⁻¹, and are left out of the lines, the total and the shares."]}, "run_times": {"this_property": ["r²SCAN DFPT Γ-point phonons, permittivity and Born charges with their ground state (40 atoms, 24 k-points, further k-points of its own for the field's response): 8.5 min on 16 vCPUs (Intel Xeon).", "r²SCAN DFPT Raman tensors and χ⁽²⁾ with their ground state (40 atoms, 2×2×2 k-mesh, further k-points of its own for the field's response): 6.3 min on 16 vCPUs (Intel Xeon).", "Together these used 4.0 vCPU-hours."]}}